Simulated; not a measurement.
{"formula": "BaMnC", "space_group": "P4/nmm", "property": "plasma frequency and Fermi velocity", "method": {"name": "r²SCAN+rVV10", "program": "The DFT code and BoltzTraP2 26.3.1", "known_error": "In our tests on 28 metals, its plasma frequencies missed the measured ones by 13% in the median and were mostly too high, most of all in the magnets Fe and FeSn, at 1.7 and 2.6 times the measured."}, "notes": ["BoltzTraP2 interpolated the bands from 588 irreducible k-points. The sums over the Fermi surface are at 300 K, without spin–orbit coupling. The plasma frequency is Drude's, unscreened. All electrons are taken to have one mean free path λ, which isn't calculated. Correlations that make electrons heavier are left out.", "These are the figures of the magnetic order that is given, and can change much with that order.", "The remaining notes are on the crystal's structure and ground state.", "r²SCAN+rVV10 can give a metal moments that are too large, or that the real one lacks, and can choose the wrong order."], "structure": {"origin_choice": 2, "cell": {"a": 3.54, "c": 9.76}, "sites": [["Ba", "2c", 0.25, 0.25, 0.2893], ["Mn", "2a", 0.75, 0.25, 0], ["C", "2c", 0.25, 0.25, 0.9028]], "relaxed_in": "r²SCAN+rVV10", "starting_structure": "a guess, made by putting other elements into a known structure and scaling its cell"}, "values": {"plasma_frequency_eV": 2.26, "rms_fermi_velocity_1e5_m_per_s": 3.69, "resistivity_times_mean_free_path_1e-16_ohm_m2": 37.6, "lowest_plasma_frequency_eV": 0.79, "highest_plasma_frequency_eV": 2.71, "resistivity_times_mean_free_path_along_best_axis_1e-16_ohm_m2": 26.4, "resistivity_times_mean_free_path_along_worst_axis_1e-16_ohm_m2": 250}, "ground_state": {"method": "r²SCAN+rVV10", "program": "dft", "energy_above_hull_meV_per_atom": 50, "magnetic_order": "antiferromagnetic"}, "notes_on_the_results": {"notes": ["The plasma frequency is 2.71 eV in the ab plane and 0.79 along c, with a root mean square of 2.26. On their own k-mesh, these sums have 0.29 states per eV and atom at the Fermi level.", "The resistivity times λ is 26.4 × 10⁻¹⁶ Ω m² in the ab plane and 250 along c, with a harmonic mean of 37.6."]}, "run_times": {"this_property": ["r²SCAN+rVV10 single point with band energies, 7 runs (12 atoms, 392 k-points, spin-polarised): from 18 s (bands at 45 k-points) to 55 s (bands at 588 k-points) on 16 vCPUs (AMD EPYC), summing to 4.8 min.", "BoltzTraP2, band interpolation and Boltzmann transport, 4 runs (12 atoms, 16 bands): from 5 s (45 irreducible k-points) to 8 s (588 irreducible k-points) on 4 vCPUs (AMD EPYC), summing to 24 s.", "Together these used 78 vCPU-minutes."]}}